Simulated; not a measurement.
{"material": "Cmcm LaRh(010) on R-3m Ba₂NF(10-14)", "family": "metals on semiconductors and insulators", "design": {"substrate": "Ba2NF", "film": "LaRh", "fit": 1}, "method": "One abrupt interface between two stoichiometric slabs in vacuum, at 0 K, with the film strained to the substrate. Indices are on the axes of each space group's standard setting. Each crystal was relaxed beforehand in r²SCAN+rVV10 in VASP. The learned potential PET-MAD ranked its faces and endings, and with D3 chose the arrangement, and but for magnetic metals and some other magnets set the film's thinning and inner displacements and each slab's far face, which DFT holds as they are. r²SCAN+rVV10 in our DFT code (PAW, 480 eV, dipole correction) relaxed up to 6 Å on each side of the interface, and the same atoms of each slab alone, for up to three pairs of endings. The values are those of the pair with the highest work of separation less the cost of its two cuts, which is the potential's less what the bare slabs gain in DFT. Band edges are those of the unstrained bulk crystals in HSE06, plus any spin–orbit shift from r²SCAN in VASP, lined up by the atoms' potentials in each slab's middle, and followed to the interface along any field there.", "check_against_measurements": {"summary": "The barriers were compared with published measurements on 249 pairs, whatever face was measured and with a pair's two barriers related by its measured gap, and were 0.45 eV off for electrons and 0.53 for holes (root mean square), with the largest misses on wide gaps. Their differences between two substrates under one metal beat predicting none, though for electrons only narrowly without the gaps of over 5 eV, but those between two metals on one substrate didn't: they were 0.44 eV off against 0.38, though 70% of those measured at 0.2 eV or more had the right sign. The works were compared with those of 62 pairs, mostly from liquid drops on ceramics or glass and then raised by 28% (the median by which the solid metals' calculated surface energies exceed their liquids' measured surface tensions), and were 0.76 J/m² too high on average, most of all on nitrides, SiC and diamond, and their differences were worse than predicting none (1.04 against 0.54 J/m²). The dipole is unchecked. Where two metals' barriers were calculated to differ by 0.65 eV or more, the measured difference was typically a third of that, so a ranking of metals is the calculation's, and may not hold in real contacts. The 25 electron barriers that were calculated at 0.6 eV or less, with 1.5 eV or more for holes, were 0.5 eV too low on average. About a fifth of the library was added after this comparison: most of its magnets, ordered alloys and semimetals, every crystal of over 24 atoms, and those with Pr, Nd or a noble gas. Eleven electron barriers with those metals, seven of them Cr's, were then 0.77 eV off, or 0.43 without Cr on BN, which was 2.2 eV too low. Three more were stopped unfinished.", "properties": {"electron barrier": {"bar": "missed, with an error in a change of substrate of 0.63 eV, against a bar of 0.40 and 1.31 for predicting no change", "least_change_taken_as_resolved": "0.65 eV"}, "hole barrier": {"bar": "missed, with an error in a change of substrate of 0.80 eV, against a bar of 0.40 and 1.71 for predicting no change", "least_change_taken_as_resolved": "0.8 eV"}}, "failed": {"a barrier's change between two metals on one substrate": "an error of 0.44 eV, against a bar of 0.40 and 0.38 for predicting no change", "work of separation": "an error in a change of 1.04 J/m², against a bar of 0.45 and 0.54 for predicting no change"}}, "known_limit": "Against measurements of liquid metals on crystals with a gap, this method's works of separation did worse than predicting no change. They are those of ideal, clean faces, and can be many times the measured ones, above all on diamond, SiC and nitrides. Our DFT code often warns that a k-mesh, which is shifted off Γ, lacks the crystal's symmetry. For 107 bulk crystals with that warning, the HSE06 gaps were within 0.1 eV of VASP's. Its effect on the slabs is untested.", "warnings": ["Nothing tests how far the two crystals would react in time, or whether this interface could be grown. Other faces, endings or oxygen contents can give very different values."], "caution": "Some of these results are doubtful; see the notes after them.", "substrate": {"formula": "Ba2NF", "space_group": "R-3m", "lattice_lengths_A": [3.977, 3.977, 19.709], "face": "(10-14)", "cells_in_the_ending": 1, "outer_planes_before_relaxing": "Ba₂NF, Ba₂NF at 2.9 Å", "on_the_relaxed_bare_face": "each element's outermost atom lies at a depth of 0.0 Å for Ba, 0.2 Å for F and 0.3 Å for N", "hse06_gap_eV": 1.84, "r2scan_rvv10_gap_without_spin_orbit_coupling_eV": 1.1, "spin_orbit_coupling_included": true, "bare_ionisation_energy_eV": 2.82, "bare_electron_affinity_eV": 0.98}, "film": {"formula": "LaRh", "space_group": "Cmcm", "lattice_lengths_A": [3.966, 11.513, 4.098], "face": "(010)", "cells_in_the_ending": 1, "outer_planes_before_relaxing": "La, Rh at 0.6 Å, Rh at 2.6 Å", "on_the_relaxed_bare_face": "each element's outermost atom lies at a depth of 0.0 Å for La and 0.6 Å for Rh", "note": "The lattice lengths are the unstrained crystal's, and the bare levels the strained film's.", "bare_work_function_eV": 2.83}, "fit": "2 cells of LaRh(010) on 1 of Ba₂NF(10-14), with [100] along [1-210], in 31.9 Å² and 48 atoms; the film is strained by +0.3% and −2.2% in the plane and +1.7% along its normal", "values": {"electron_barrier_eV": 0.11, "hole_barrier_eV": 1.73, "work_of_separation_J_per_m2": 1.26, "shortest_distance_across_A": 2.46, "interface_dipole_eV": 1.74}, "standard_errors": {"electron_barrier_eV": 0.2, "hole_barrier_eV": 0.2, "interface_dipole_eV": 0.2}, "definitions": {"electron_barrier_eV": "The substrate's conduction edge less the Fermi level.", "hole_barrier_eV": "The Fermi level less the substrate's valence edge.", "work_of_separation_J_per_m2": "The energy to part the interface into two relaxed slabs, with the film still strained.", "shortest_distance_across_A": "The shortest distance between an atom of the substrate and one of the film.", "interface_dipole_eV": "How far joining raises the film's levels against the substrate's, from where a common vacuum level puts them.", "standard_errors": "Rough allowances for tied endings, a field in a slab, charge in r²SCAN's bands or a semimetal's gap on the k-mesh. They aren't statistical, and leave out the method's own error."}, "search": ["the learned potential PET-MAD, with D3's dispersion, relaxed 32 placings, and has a work of separation of 1.50 J/m² for this one", "Ba₂NF ends, before relaxing and in one cell of its face, in Ba₂NF, Ba₂NF at 2.9 Å", "LaRh ends, before relaxing and in one cell of its face, in La, Rh at 0.6 Å, Rh at 2.6 Å"], "other_endings": [], "bonding": "shortest distance across 2.46 Å (La–N, the film's atom first); contacts within 1.17 times their covalent radii and 0.7 Å of both atoms' shortest: La–N 3.1 per nm² at 2.46 Å, La–F 3.1 per nm² at 2.70 Å, Rh–Ba 6.3 per nm² at 3.29–3.39 Å", "structure": {"cell_A": [[3.977, 0.0, 0.0], [0.0, 8.015, 0.0], [0.0, 0.0, 44.8]], "symbols": "Ba N F Ba Ba N F Ba Ba N F Ba Ba N F Ba Ba N F Ba Ba N F Ba Ba N F Ba Ba N F Ba La Rh Rh La La Rh Rh La La Rh Rh La La Rh Rh La", "substrate_atoms": 32, "positions_from_the_learned_potential_A": [[0.0, 0.51, 6.65], [1.99, 2.2, 7.0], [2.0, 6.34, 6.84], [3.97, 4.15, 6.88], [1.98, 2.36, 9.54], [3.98, 4.27, 9.56], [0.01, 0.23, 9.45], [1.99, 6.12, 9.67], [0.0, 4.28, 12.37], [1.99, 6.17, 12.45], [1.99, 2.16, 12.45], [3.98, 0.04, 12.53], [1.99, 6.25, 15.19], [3.98, 0.12, 15.27], [3.98, 4.13, 15.27], [1.99, 2.01, 15.35], [0.0, 0.21, 18.01], [1.99, 2.1, 18.09], [1.99, 6.1, 18.09], [3.98, 3.98, 18.17], [1.99, 2.18, 20.83], [3.98, 4.07, 20.92], [3.98, 0.06, 20.92], [1.99, 5.96, 21.0], [0.0, 4.12, 23.6], [1.98, 6.05, 23.77], [1.99, 2.01, 23.84], [3.98, 7.83, 23.83], [2.0, 6.0, 26.53], [0.0, 7.97, 26.82], [0.01, 3.9, 26.69], [1.99, 1.77, 26.62], [2.0, 1.89, 38.15], [0.0, 7.89, 37.57], [0.02, 1.88, 35.52], [2.0, 7.9, 34.98], [0.01, 1.86, 32.45], [1.99, 7.9, 31.86], [1.99, 1.99, 29.92], [0.0, 7.89, 29.2], [2.0, 5.89, 38.15], [0.0, 3.89, 37.57], [0.02, 5.89, 35.52], [2.0, 3.89, 34.98], [0.01, 5.92, 32.45], [2.0, 3.88, 32.0], [2.0, 5.78, 29.93], [0.01, 3.89, 29.38]], "relaxed_positions_A": [[0.0, 0.51, 6.65], [1.99, 2.2, 7.0], [2.0, 6.34, 6.84], [3.97, 4.15, 6.88], [1.98, 2.36, 9.54], [3.98, 4.27, 9.56], [0.01, 0.23, 9.45], [1.99, 6.12, 9.67], [0.0, 4.28, 12.37], [1.99, 6.17, 12.45], [1.99, 2.16, 12.45], [3.98, 0.04, 12.53], [1.99, 6.25, 15.19], [3.98, 0.12, 15.27], [3.98, 4.13, 15.27], [1.99, 2.01, 15.35], [0.0, 0.21, 18.01], [1.99, 2.1, 18.09], [1.99, 6.1, 18.09], [3.98, 3.98, 18.17], [1.99, 2.18, 20.83], [3.98, 4.07, 20.92], [3.98, 0.06, 20.92], [1.99, 5.96, 21.0], [0.0, 4.12, 23.63], [1.99, 6.04, 23.72], [1.99, 2.02, 23.76], [3.98, 7.86, 23.82], [1.99, 6.03, 26.53], [0.0, 8.0, 26.71], [0.0, 3.92, 26.68], [1.99, 1.81, 26.6], [1.99, 1.9, 38.3], [-0.0, 7.91, 37.72], [0.01, 1.9, 35.67], [1.99, 7.91, 35.13], [0.01, 1.88, 32.51], [1.99, 7.92, 31.89], [1.99, 1.95, 29.89], [0.0, 7.92, 29.17], [1.99, 5.91, 38.3], [-0.0, 3.9, 37.72], [0.01, 5.91, 35.67], [1.99, 3.91, 35.13], [0.01, 5.94, 32.51], [2.0, 3.9, 31.98], [2.0, 5.87, 29.91], [0.0, 3.92, 29.38]], "largest_force_eV_per_A": 0.02}, "notes_on_the_results": {"warnings": ["The Fermi level has reached r²SCAN's own conduction band, whose carriers hold it back, so the barriers are less sure. The edges are read just behind the relaxed atoms."]}, "run_times": ["structure search with the learned potential PET-MAD and D3 (48 atoms): 90 s on 16 vCPUs (AMD EPYC).", "r²SCAN+rVV10 potentials and edges of a bulk crystal in our DFT code (4 atoms): 5 s on 16 vCPUs (AMD EPYC).", "HSE06 band edges of a bulk crystal in our DFT code (4 atoms): 5 s on 16 vCPUs (AMD EPYC).", "r²SCAN+rVV10 relaxation of a slab in our DFT code, 2 runs (16 to 48 atoms): 49 to 138 s each on 16 vCPUs (AMD EPYC).", "r²SCAN+rVV10 single point of a slab in our DFT code, 2 runs (16 to 48 atoms): 28 to 287 s each on 16 vCPUs (AMD EPYC).", "r²SCAN+rVV10 relaxation of a slab in our DFT code (32 atoms): 43 s on 16 vCPUs (AMD EPYC).", "r²SCAN+rVV10 single point of a slab in our DFT code (32 atoms): 28 s on 16 vCPUs (AMD EPYC)."]}